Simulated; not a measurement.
{"formula": "LaAlS3", "space_group": "Pna2_1", "property": "Bader charges", "method": {"name": "r²SCAN, with Bader's analysis of the density", "program": "our DFT code", "known_error": "In our tests on over 100 crystals, our DFT code's and VASP's mean charges of an element differed by 0.01 e in the median, and by about 0.3 e at most, in perchlorates, where our DFT code's match a calculation with all the electrons."}, "notes": ["Sites are numbered by element in the order of the structure's list, and are given only where an element's atoms differ by 0.05 e or more.", "A Bader charge is not an oxidation state: in a salt it's usually smaller, and in an alloy it also counts how the atoms share the space.", "Our own script averages the atoms' charges, and gives any maximum of the density on a bond between two like atoms of a non-metal or metalloid to those atoms.", "The remaining notes are on the crystal's structure and ground state.", "The gap in r²SCAN is typically 20 to 30% too narrow, by our tests."], "values": {"mean_charges_e": {"La": 1.99, "Al": 2.35, "S": -1.45}, "charges_of_unlike_sites_e": {"S1": -1.42, "S2": -1.52, "S3": -1.42, "S4": -1.39, "S5": -1.52, "S6": -1.42, "S7": -1.5, "S8": -1.42, "S9": -1.4}, "mean_basin_volumes_Å3": {"La": 21.3, "Al": 5.1, "S": 30.1}}, "structure": {"cell": {"a": 10.437, "b": 21.994, "c": 6.107}, "sites": [["La", "4a", 0.0213, 0.2433, 0], ["La", "4a", 0.2, 0.558, 0.4882], ["La", "4a", 0.2451, 0.919, 0.4911], ["Al", "4a", 0.0226, 0.372, 0.5498], ["Al", "4a", 0.0267, 0.0959, 0.3813], ["Al", "4a", 0.2285, 0.2328, 0.5079], ["S", "4a", 0.0132, 0.3705, 0.19], ["S", "4a", 0.0296, 0.194, 0.5088], ["S", "4a", 0.0324, 0.1092, 0.0113], ["S", "4a", 0.0347, 0.462, 0.7171], ["S", "4a", 0.1449, 0.6749, 0.2213], ["S", "4a", 0.1677, 0.9421, 0.956], ["S", "4a", 0.1864, 0.3179, 0.7049], ["S", "4a", 0.2099, 0.0483, 0.4632], ["S", "4a", 0.2284, 0.7626, 0.6751]], "relaxed_in": "r²SCAN", "starting_structure": "a guess, made by putting other elements into another crystal's structure, and relaxing or resizing it with learned potentials"}, "ground_state": {"method": "r²SCAN", "program": "our DFT code", "energy_above_hull_meV_per_atom": 2, "magnetic_order": "none"}, "run_times": {"this_property": ["Our DFT code, r²SCAN single point with Bader charges (60 atoms, 30 k-points): 69 s on 16 vCPUs (AMD EPYC)."]}}